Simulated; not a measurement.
{"formula": "Pt8Zn2As", "space_group": "P4/mmm", "property": "Bader charges", "method": {"name": "r²SCAN, with Bader's analysis of the density", "program": "our DFT code", "known_error": "In our tests on over 100 crystals, our DFT code's and VASP's mean charges of an element differed by 0.01 e in the median, and by about 0.3 e at most, in perchlorates, where our DFT code's match a calculation with all the electrons."}, "notes": ["A Bader charge is not an oxidation state: in a salt it's usually smaller, and in an alloy it also counts how the atoms share the space.", "Our own script averages the atoms' charges, and gives any maximum of the density on a bond between two like atoms of a non-metal or metalloid to those atoms.", "Electrons between the atoms, as in an electride, count as an atom's unless the density has a maximum there.", "The values leave out spin–orbit coupling."], "structure": {"cell": {"a": 3.907, "c": 11.069}, "sites": [["Pt", "2e", 0, 0.5, 0.5], ["Pt", "2g", 0, 0, 0.3254], ["Pt", "4i", 0, 0.5, 0.1465], ["Zn", "2h", 0.5, 0.5, 0.3229], ["As", "1a", 0, 0, 0]], "relaxed_in": "r²SCAN", "starting_structure": "a guess, made by putting other elements into another crystal's structure, and relaxing or resizing it with learned potentials"}, "values": {"mean_charges_e": {"Pt": -0.26, "Zn": 0.83, "As": 0.41}, "mean_basin_volumes_Å3": {"Pt": 17.0, "Zn": 9.8, "As": 13.1}}, "ground_state": {"method": "r²SCAN", "program": "our DFT code", "energy_above_hull_meV_per_atom": 7, "magnetic_order": "none"}, "run_times": {"this_property": ["Our DFT code, r²SCAN single point with Bader charges (11 atoms, 486 k-points): 34 s on 4 vCPUs (AMD EPYC)."]}}